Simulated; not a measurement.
{"subject": "Diffusion of W along the (10-12)[1-210] symmetric tilt boundary of Ru (hcp)", "series": ["Solutes and the host's own atoms diffusing along the (10-12)[1-210] symmetric tilt boundary of Ru (hcp), in which the moving element changes", "Diffusion of W along grain boundaries of Ru (hcp), in which the boundary changes", "Diffusion of W along the (10-12)[1-210] symmetric tilt boundary of metals, in which the host changes"], "method": "Plane-wave PAW r²SCAN, at a cutoff of 450 eV, with no spin–orbit coupling, zero-point energy, tunnelling or entropy. The periodic cell has 128 sites and one defect, 8.3 Å from its images. Its size is fixed, as are the atoms at its second boundary, 12.7 Å away. The perfect crystal's cell has 96 sites, and meshes that are about as dense. A learned potential proposed the defect's forms and the hops between them, some of several atoms at once, within about 4.5 Å of the boundary. An optimiser of ours then relaxed on r²SCAN's forces the forms that might be lowest, and the forms and saddles of the lowest routes, aiming at 0.03 eV/Å, on 6 k-points and with a Gaussian smearing of 0.25 eV. Those runs had no spin. It passed by those of the host's hops that the potential, corrected by the case's DFT results, put about 0.3 eV or more under their route's top. Hops in which atoms pass from site to site in a ring round the cell were left out. Each relaxed hop was traced from end to end, in steps that move no atom by more than about 1 Å, so a short one may have no points but its ends and its top. No frequencies were calculated. Each energy is a single point on 36 k-points, with a search for lower electronic states, extrapolated from a smearing of 0.15 eV. There the program solves a few k-points and interpolates to the rest, and the search's trials take a coarser mesh. The other methods are such single points on r²SCAN's deciding structures, on 36 k-points, scaled to their own volume of Ru: PBEsol (360 eV, lengths × 0.9954) and RPBE (360 eV, lengths × 1.0116). Lengths, charges and moments are r²SCAN's. A route is a chain of hops that carries W on without end, at least partly along the named direction, and its migration barrier is its highest point over that defect's lowest form. A guest and its vacancy or extra atom travel together, within about half the cell's width, so routes on which they part are left out. Each activation energy counts from the lowest state in its own cell, so where the boundary binds the mover it can have a higher one than the crystal and still carry more. An activation energy adds the cost of forming that defect from the lowest state of W in the same cell, with the host's atoms taken from or given to the perfect crystal.", "known_errors": "In random cases without a gap, a second search, twice as hard and on another potential, changed the easiest direction's value by 0.03 eV on average (2% of the mean value), and by over 0.1 eV in 4 of 32, and the other direction's by 0.02 eV on average (1% of the mean value), and by over 0.1 eV in 3 of 32. In tests, mostly of metals' grain boundaries, a new search in a cell of about twice the area changed the easiest direction's value by 0.15 eV on average (8% of the mean value), and by over 0.1 eV in 7 of 12, and the other direction's by 0.13 eV on average (6% of the mean value), and by over 0.1 eV in 3 of 11. One ordered boundary or interface at 0 K isn't a real one, which is more disordered and has many routes.", "lab_check": "This sort missed its lab check, of activation energies in metals. Differences between guests in one metal were off by 0.41 eV, or 148% of their measured size. Differences between metals' self-diffusion were off by 0.50 eV, or 54% of their measured size. Most guests' measurements are of the triple product, which includes segregation, and were compared with the route's top over the guest in the perfect crystal. The median of three of our higher-energy boundaries stood for a polycrystal. Each was taken in its easiest direction, though a real polycrystal needs the harder ones too.", "clean_boundary": {"method": "r²SCAN", "crystal": "hcp", "disorientation_deg": 84.59, "energy_J_m2": 0.97, "excess_volume_A": 0.09, "work_of_separation_J_m2": 5.69, "roomiest_hole_radius_A": 1.89, "roomiest_hole_radius_in_the_bulk_A": 1.89, "repeat_in_coincidence_cells": 1, "found_by": "A search of 2,447 trials on interatomic potentials, ranked by the learned PET-MAD, varied the grains' slide, the boundary's number of atoms and its repeat, at the crystal's composition. r²SCAN relaxed the lowest candidates, and this is the lowest of those that ended soundly, or the simplest that ties with it."}, "in_the_perfect_crystal": [{"defect": "W on a site", "searched": {"PET-MAD": {"starts": 5, "forms": 1}, "r²SCAN": {"forms": 1}}, "forms": [{"form": "A", "W": {"neighbours_A": {"Ru": [2.65, 2.65, 2.65, 2.65, 2.65, 2.65, 2.72, 2.72, 2.72, 2.72, 2.72, 2.72]}, "next_atom_beyond_those_A": 3.78, "Voronoi_volume_A3": 13.7, "from_the_nearest_Ru_site_A": 0.0, "Bader_charge_e": 0.91}, "over_the_lowest_form_eV": {"r²SCAN": 0.0}}], "lowest_form_over_the_lowest_state_of_W_here_eV": {"r²SCAN": 0.0, "PBEsol": 0.0, "RPBE": 0.0}}, {"defect": "W in place of Ru, with one Ru vacancy", "searched": {"PET-MAD": {"starts": 40, "forms": 15, "paths": 51}, "r²SCAN": {"forms": 11, "paths": 4, "further_tops_looked_at": 9}}, "forms": [{"form": "A", "W": {"neighbours_A": {"Ru": [2.65, 2.65, 2.65, 2.65, 2.65, 2.65, 2.72, 2.72, 2.72, 2.72, 2.73, 2.74]}, "next_atom_beyond_those_A": 3.77, "Voronoi_volume_A3": 13.7, "from_the_nearest_Ru_site_A": 0.0, "Bader_charge_e": 0.93}, "emptiest_Ru_site_before_it_was_emptied": {"neighbours_A": {"Ru": [2.64, 2.64, 2.64, 2.64, 2.64, 2.64, 2.7, 2.7, 2.7, 2.7, 2.7, 2.7]}, "next_atom_beyond_those_A": 3.78, "Voronoi_volume_A3": 13.5}, "nearest_atom_to_that_site_now_A": 2.61, "W_to_that_A": 5.41, "over_the_lowest_form_eV": {"r²SCAN": 0.0}}, {"form": "B", "W": {"neighbours_A": {"Ru": [2.63, 2.63, 2.64, 2.64, 2.68, 2.68, 2.68, 2.72, 2.72, 2.77, 2.77]}, "next_atom_beyond_those_A": 3.72, "Voronoi_volume_A3": 14.9, "from_the_nearest_Ru_site_A": 0.08, "Bader_charge_e": 0.89}, "emptiest_Ru_site_before_it_was_emptied": {"neighbours_A": {"Ru": [2.64, 2.64, 2.64, 2.64, 2.64, 2.64, 2.7, 2.7, 2.7, 2.7, 2.7, 2.7]}, "next_atom_beyond_those_A": 3.78, "Voronoi_volume_A3": 13.5}, "nearest_atom_to_that_site_now_A": 2.57, "W_to_that_A": 2.57, "over_the_lowest_form_eV": {"r²SCAN": 0.04}}, {"form": "C", "W": {"neighbours_A": {"Ru": [2.65, 2.65, 2.65, 2.65, 2.65, 2.66, 2.71, 2.72, 2.72, 2.72, 2.72, 2.76]}, "next_atom_beyond_those_A": 3.77, "Voronoi_volume_A3": 13.7, "from_the_nearest_Ru_site_A": 0.0, "Bader_charge_e": 0.91}, "emptiest_Ru_site_before_it_was_emptied": {"neighbours_A": {"Ru": [2.64, 2.64, 2.64, 2.64, 2.64, 2.64, 2.7, 2.7, 2.7, 2.7, 2.7, 2.7]}, "next_atom_beyond_those_A": 3.78, "Voronoi_volume_A3": 13.5}, "nearest_atom_to_that_site_now_A": 2.6, "W_to_that_A": 4.65, "over_the_lowest_form_eV": {"r²SCAN": 0.07}}, {"form": "D", "W": {"neighbours_A": {"Ru": [2.65, 2.65, 2.65, 2.65, 2.66, 2.66, 2.72, 2.72, 2.72, 2.72, 2.73, 2.73]}, "next_atom_beyond_those_A": 3.78, "Voronoi_volume_A3": 13.7, "from_the_nearest_Ru_site_A": 0.0, "Bader_charge_e": 0.91}, "emptiest_Ru_site_before_it_was_emptied": {"neighbours_A": {"Ru": [2.64, 2.64, 2.64, 2.64, 2.64, 2.64, 2.7, 2.7, 2.7, 2.7, 2.7, 2.7]}, "next_atom_beyond_those_A": 3.78, "Voronoi_volume_A3": 13.5}, "nearest_atom_to_that_site_now_A": 2.61, "W_to_that_A": 6.02, "over_the_lowest_form_eV": {"r²SCAN": 0.08}}], "lowest_form_over_the_lowest_state_of_W_here_eV": {"r²SCAN": 2.81, "PBEsol": 3.04, "RPBE": 2.64}, "main_hops": [{"hop": 1, "between_forms": ["B", "B"], "atoms_that_move_A": [["W", 2.49]], "W_at_the_top": {"neighbours_A": {"Ru": [2.45, 2.45, 2.45, 2.46]}, "next_atom_beyond_those_A": 2.98, "Voronoi_volume_A3": 17.3, "Bader_charge_e": 0.87}, "top_over_its_two_ends_eV": {"r²SCAN": [1.81, 1.81]}, "top_over_the_lowest_form_eV": {"r²SCAN": 1.85}}, {"hop": 2, "between_forms": ["C", "B"], "atoms_that_move_A": [["Ru", 2.67]], "Ru_at_the_top": {"neighbours_A": {"Ru": [2.4, 2.44, 2.44, 2.54, 2.79, 2.8, 2.83, 2.84]}, "next_atom_beyond_those_A": 3.45, "Voronoi_volume_A3": 16.7, "Bader_charge_e": 0.08}, "top_over_its_two_ends_eV": {"r²SCAN": [2.29, 2.33]}, "top_over_the_lowest_form_eV": {"r²SCAN": 2.37}}, {"hop": 3, "between_forms": ["D", "A"], "atoms_that_move_A": [["Ru", 2.57]], "Ru_at_the_top": {"neighbours_A": {"Ru": [2.45, 2.45, 2.45, 2.45]}, "next_atom_beyond_those_A": 2.94, "Voronoi_volume_A3": 17.2, "Bader_charge_e": 0.08}, "top_over_its_two_ends_eV": {"r²SCAN": [2.3, 2.38]}, "top_over_the_lowest_form_eV": {"r²SCAN": 2.38}}, {"hop": 4, "between_forms": ["D", "C"], "atoms_that_move_A": [["Ru", 2.69]], "Ru_at_the_top": {"neighbours_A": {"Ru": [2.39, 2.44, 2.44, 2.55, 2.8, 2.81, 2.81, 2.82]}, "next_atom_beyond_those_A": 3.47, "Voronoi_volume_A3": 16.7, "Bader_charge_e": 0.09}, "top_over_its_two_ends_eV": {"r²SCAN": [2.38, 2.38]}, "top_over_the_lowest_form_eV": {"r²SCAN": 2.46}}], "lowest_route_in_any_direction": {"hops_in_a_repeat": 14, "repeat_A": 4.26, "highest_hop": 4, "migration_barrier_eV": {"r²SCAN": 2.46, "PBEsol": 2.52, "RPBE": 2.26}}}, {"defect": "W as an interstitial, or on a site beside an interstitial Ru atom", "not_calculated": "The learned potential put this defect's forms, and any routes that it found, over 1 eV above another's."}], "at_the_boundary": [{"defect": "W on a site", "searched": {"PET-MAD": {"starts": 22, "forms": 6}, "r²SCAN": {"forms": 5}}, "forms": [{"form": "A", "W": {"height_A": 0.0, "neighbours_A": {"Ru": [2.59, 2.68, 2.69, 2.7, 2.7, 2.7, 2.71, 2.92, 2.92, 2.92, 2.92, 2.94, 2.94]}, "next_atom_beyond_those_A": 3.74, "Voronoi_volume_A3": 14.9, "from_the_nearest_Ru_site_A": 0.02, "Bader_charge_e": 0.88}, "over_the_lowest_form_eV": {"r²SCAN": 0.0}}, {"form": "B", "W": {"height_A": 1.31, "neighbours_A": {"Ru": [2.63, 2.64, 2.64, 2.67, 2.67, 2.67, 2.67, 2.72, 2.72, 2.72, 2.73, 2.86]}, "next_atom_beyond_those_A": 3.62, "Voronoi_volume_A3": 13.8, "from_the_nearest_Ru_site_A": 0.04, "Bader_charge_e": 0.89}, "over_the_lowest_form_eV": {"r²SCAN": 0.06}}], "lowest_form_over_the_lowest_state_of_W_here_eV": {"r²SCAN": 0.0, "PBEsol": 0.0, "RPBE": 0.0}}, {"defect": "W in place of Ru, with one Ru vacancy", "searched": {"PET-MAD": {"starts": 122, "forms": 102, "paths": 246}, "r²SCAN": {"forms": 22, "paths": 13, "further_tops_looked_at": 7}}, "forms": [{"form": "A", "W": {"height_A": 0.0, "neighbours_A": {"Ru": [2.68, 2.68, 2.74, 2.75, 2.75, 2.75, 2.77, 2.77, 2.78, 2.78, 2.92, 2.92]}, "next_atom_beyond_those_A": 3.7, "Voronoi_volume_A3": 15.4, "from_the_nearest_Ru_site_A": 0.11, "Bader_charge_e": 0.84}, "emptiest_Ru_site_before_it_was_emptied": {"height_A": 0.0, "neighbours_A": {"Ru": [2.53, 2.53, 2.53, 2.53, 2.59, 2.64, 2.64, 2.64, 2.64, 2.7, 2.7]}, "next_atom_beyond_those_A": 3.55, "Voronoi_volume_A3": 12.9}, "nearest_atom_to_that_site_now_A": 2.41, "W_to_that_A": 2.48, "over_the_lowest_form_eV": {"r²SCAN": 0.0}}, {"form": "B", "W": {"height_A": 2.85, "neighbours_A": {"Ru": [2.58, 2.64, 2.65, 2.67, 2.67, 2.67, 2.68, 2.72, 2.74, 2.76, 2.78, 2.87]}, "next_atom_beyond_those_A": 3.77, "Voronoi_volume_A3": 13.9, "from_the_nearest_Ru_site_A": 0.08, "Bader_charge_e": 0.91}, "emptiest_Ru_site_before_it_was_emptied": {"height_A": 0.0, "neighbours_A": {"Ru": [2.53, 2.53, 2.53, 2.53, 2.59, 2.64, 2.64, 2.64, 2.64, 2.7, 2.7]}, "next_atom_beyond_those_A": 3.55, "Voronoi_volume_A3": 12.9}, "nearest_atom_to_that_site_now_A": 2.39, "W_to_that_A": 4.87, "over_the_lowest_form_eV": {"r²SCAN": 0.02}}, {"form": "C", "W": {"height_A": 0.0, "neighbours_A": {"Ru": [2.61, 2.7, 2.7, 2.7, 2.7, 2.7, 2.7, 2.91, 2.91, 2.92, 2.92, 2.92, 2.92]}, "next_atom_beyond_those_A": 3.73, "Voronoi_volume_A3": 14.9, "from_the_nearest_Ru_site_A": 0.01, "Bader_charge_e": 0.86}, "emptiest_Ru_site_before_it_was_emptied": {"height_A": 0.0, "neighbours_A": {"Ru": [2.53, 2.53, 2.53, 2.53, 2.59, 2.64, 2.64, 2.64, 2.64, 2.7, 2.7]}, "next_atom_beyond_those_A": 3.55, "Voronoi_volume_A3": 12.9}, "nearest_atom_to_that_site_now_A": 2.4, "W_to_that_A": 3.74, "over_the_lowest_form_eV": {"r²SCAN": 0.08}}, {"form": "D", "W": {"height_A": 1.79, "neighbours_A": {"Ru": [2.5, 2.59, 2.62, 2.67, 2.69, 2.72, 2.72, 2.76, 2.8, 2.81, 2.87]}, "next_atom_beyond_those_A": 3.63, "Voronoi_volume_A3": 15.0, "from_the_nearest_Ru_site_A": 0.18, "Bader_charge_e": 0.89}, "emptiest_Ru_site_before_it_was_emptied": {"height_A": 0.0, "neighbours_A": {"Ru": [2.53, 2.53, 2.53, 2.53, 2.59, 2.64, 2.64, 2.64, 2.64, 2.7, 2.7]}, "next_atom_beyond_those_A": 3.55, "Voronoi_volume_A3": 12.9}, "nearest_atom_to_that_site_now_A": 2.36, "W_to_that_A": 2.36, "over_the_lowest_form_eV": {"r²SCAN": 0.13}}, {"form": "E", "W": {"height_A": 1.36, "neighbours_A": {"Ru": [2.52, 2.59, 2.65, 2.68, 2.69, 2.69, 2.71, 2.77, 2.81, 2.82, 2.82]}, "next_atom_beyond_those_A": 3.54, "Voronoi_volume_A3": 14.9, "from_the_nearest_Ru_site_A": 0.41, "Bader_charge_e": 0.87}, "emptiest_Ru_site_before_it_was_emptied": {"height_A": 2.92, "neighbours_A": {"Ru": [2.6, 2.6, 2.63, 2.63, 2.63, 2.65, 2.65, 2.7, 2.7, 2.74, 2.74, 2.94]}, "next_atom_beyond_those_A": 3.77, "Voronoi_volume_A3": 13.6}, "nearest_atom_to_that_site_now_A": 2.27, "W_to_that_A": 2.35, "over_the_lowest_form_eV": {"r²SCAN": 0.61}}, {"form": "F", "W": {"height_A": 3.13, "neighbours_A": {"Ru": [2.48, 2.51, 2.54, 2.57, 2.57, 2.62, 2.63, 2.68, 2.72, 2.83]}, "next_atom_beyond_those_A": 3.44, "Voronoi_volume_A3": 13.7, "from_the_nearest_Ru_site_A": 0.3, "Bader_charge_e": 0.87}, "emptiest_Ru_site_before_it_was_emptied": {"height_A": 2.92, "neighbours_A": {"Ru": [2.6, 2.6, 2.63, 2.63, 2.63, 2.65, 2.65, 2.7, 2.7, 2.74, 2.74, 2.94]}, "next_atom_beyond_those_A": 3.77, "Voronoi_volume_A3": 13.6}, "nearest_atom_to_that_site_now_A": 2.28, "W_to_that_A": 2.68, "over_the_lowest_form_eV": {"r²SCAN": 0.64}}, {"form": "G", "W": {"height_A": 0.25, "neighbours_A": {"Ru": [2.6, 2.6, 2.64, 2.64, 2.64, 2.65, 2.65, 2.72, 2.72, 2.73, 2.73, 2.92]}, "next_atom_beyond_those_A": 3.77, "Voronoi_volume_A3": 13.6, "from_the_nearest_Ru_site_A": 0.35, "Bader_charge_e": 0.9}, "emptiest_Ru_site_before_it_was_emptied": {"height_A": 2.92, "neighbours_A": {"Ru": [2.6, 2.6, 2.63, 2.63, 2.63, 2.65, 2.65, 2.7, 2.7, 2.74, 2.74, 2.94]}, "next_atom_beyond_those_A": 3.77, "Voronoi_volume_A3": 13.6}, "nearest_atom_to_that_site_now_A": 2.28, "W_to_that_A": 4.1, "over_the_lowest_form_eV": {"r²SCAN": 0.66}}, {"form": "H", "W": {"height_A": 0.17, "neighbours_A": {"Ru": [2.47, 2.56, 2.59, 2.59, 2.62, 2.62, 2.67, 2.72, 2.75, 2.86]}, "next_atom_beyond_those_A": 3.36, "Voronoi_volume_A3": 14.9, "from_the_nearest_Ru_site_A": 0.19, "Bader_charge_e": 0.89}, "emptiest_Ru_site_before_it_was_emptied": {"height_A": 1.95, "neighbours_A": {"Ru": [2.53, 2.53, 2.59, 2.6, 2.6, 2.67, 2.67, 2.7, 2.7, 2.81, 2.93, 2.93]}, "next_atom_beyond_those_A": 3.66, "Voronoi_volume_A3": 13.6}, "nearest_atom_to_that_site_now_A": 2.34, "W_to_that_A": 2.34, "over_the_lowest_form_eV": {"r²SCAN": 0.69}}, {"form": "I", "W": {"height_A": 2.92, "neighbours_A": {"Ru": [2.59, 2.62, 2.63, 2.63, 2.63, 2.64, 2.64, 2.72, 2.74, 2.74, 2.75, 2.95]}, "next_atom_beyond_those_A": 3.75, "Voronoi_volume_A3": 13.7, "from_the_nearest_Ru_site_A": 0.02, "Bader_charge_e": 0.9}, "emptiest_Ru_site_before_it_was_emptied": {"height_A": 1.31, "neighbours_A": {"Ru": [2.62, 2.64, 2.64, 2.65, 2.65, 2.67, 2.67, 2.7, 2.7, 2.71, 2.71, 2.81]}, "next_atom_beyond_those_A": 3.66, "Voronoi_volume_A3": 13.6}, "nearest_atom_to_that_site_now_A": 2.5, "W_to_that_A": 4.65, "over_the_lowest_form_eV": {"r²SCAN": 0.9}}, {"form": "J", "W": {"height_A": 2.86, "neighbours_A": {"Ru": [2.58, 2.59, 2.61, 2.64, 2.65, 2.66, 2.7, 2.75, 2.81, 2.81, 2.95]}, "next_atom_beyond_those_A": 3.71, "Voronoi_volume_A3": 15.2, "from_the_nearest_Ru_site_A": 0.1, "Bader_charge_e": 0.87}, "emptiest_Ru_site_before_it_was_emptied": {"height_A": 1.31, "neighbours_A": {"Ru": [2.62, 2.64, 2.64, 2.65, 2.65, 2.67, 2.67, 2.7, 2.7, 2.71, 2.71, 2.81]}, "next_atom_beyond_those_A": 3.66, "Voronoi_volume_A3": 13.6}, "nearest_atom_to_that_site_now_A": 2.5, "W_to_that_A": 2.55, "over_the_lowest_form_eV": {"r²SCAN": 0.91}}], "lowest_form_over_the_lowest_state_of_W_here_eV": {"r²SCAN": 1.59, "PBEsol": 1.73, "RPBE": 1.53}, "main_hops": [{"hop": 1, "between_forms": ["H", "D"], "atoms_that_move_A": [["W", 2.18]], "W_at_the_top": {"height_A": 0.91, "neighbours_A": {"Ru": [2.4, 2.43, 2.51, 2.52]}, "next_atom_beyond_those_A": 2.86, "Voronoi_volume_A3": 16.7, "Bader_charge_e": 0.86}, "top_over_its_two_ends_eV": {"r²SCAN": [1.09, 1.65]}, "top_over_the_lowest_form_eV": {"r²SCAN": 1.78}}, {"hop": 2, "between_forms": ["one that isn't listed", "D"], "atoms_that_move_A": [["Ru", 2.24]], "Ru_at_the_top": {"height_A": 0.93, "neighbours_A": {"Ru": [2.37, 2.43, 2.52, 2.53]}, "next_atom_beyond_those_A": 2.84, "Voronoi_volume_A3": 16.6, "Bader_charge_e": 0.0}, "top_over_the_lowest_form_eV": {"r²SCAN": 2.21}}, {"hop": 3, "between_forms": ["H", "G"], "atoms_that_move_A": [["Ru", 2.23]], "Ru_at_the_top": {"height_A": 2.18, "neighbours_A": {"Ru": [2.44, 2.46, 2.58, 2.62, 2.63, 3.02], "W": [2.81]}, "next_atom_beyond_those_A": 3.1, "Voronoi_volume_A3": 16.9, "Bader_charge_e": -0.01}, "top_over_its_two_ends_eV": {"r²SCAN": [1.59, 1.63]}, "top_over_the_lowest_form_eV": {"r²SCAN": 2.28}}, {"hop": 4, "between_forms": ["E", "J"], "atoms_that_move_A": [["W", 2.26]], "W_at_the_top": {"height_A": 2.06, "neighbours_A": {"Ru": [2.43, 2.46, 2.56, 2.56, 2.57]}, "next_atom_beyond_those_A": 2.96, "Voronoi_volume_A3": 16.9, "Bader_charge_e": 0.87}, "top_over_its_two_ends_eV": {"r²SCAN": [1.73, 1.44]}, "top_over_the_lowest_form_eV": {"r²SCAN": 2.35}}, {"hop": 5, "between_forms": ["one that isn't listed", "one that isn't listed"], "atoms_that_move_A": [["Ru", 2.53]], "Ru_at_the_top": {"height_A": 0.67, "neighbours_A": {"Ru": [2.41, 2.45, 2.51], "W": [2.47]}, "next_atom_beyond_those_A": 2.76, "Voronoi_volume_A3": 16.3, "Bader_charge_e": -0.06}, "top_over_the_lowest_form_eV": {"r²SCAN": 2.53}}, {"hop": 6, "between_forms": ["one that isn't listed", "one that isn't listed"], "atoms_that_move_A": [["Ru", 2.3]], "Ru_at_the_top": {"height_A": 2.04, "neighbours_A": {"Ru": [2.45, 2.45, 2.55, 2.56, 2.58]}, "next_atom_beyond_those_A": 2.86, "Voronoi_volume_A3": 16.7, "Bader_charge_e": 0.05}, "top_over_the_lowest_form_eV": {"r²SCAN": 2.55}}, {"hop": 7, "between_forms": ["F", "I"], "atoms_that_move_A": [["Ru", 2.31]], "Ru_at_the_top": {"height_A": 2.02, "neighbours_A": {"Ru": [2.43, 2.46, 2.55, 2.56, 2.57, 2.84, 3.01, 3.06, 3.12]}, "next_atom_beyond_those_A": 3.45, "Voronoi_volume_A3": 16.8, "Bader_charge_e": 0.05}, "top_over_its_two_ends_eV": {"r²SCAN": [1.94, 1.69]}, "top_over_the_lowest_form_eV": {"r²SCAN": 2.59}}], "lowest_route_along_[1-210]": {"hops_in_a_repeat": 6, "repeat_A": {"[1-210]": 2.7, "[10-1-1]": 0.0}, "highest_hop": 3, "migration_barrier_eV": {"r²SCAN": 2.28, "PBEsol": 2.41, "RPBE": 2.09}}, "lowest_route_along_[10-1-1]": {"hops_in_a_repeat": 18, "repeat_A": {"[1-210]": 0.0, "[10-1-1]": 6.33}, "highest_hop": 7, "migration_barrier_eV": {"r²SCAN": 2.59, "PBEsol": 2.75, "RPBE": 2.39}}}, {"defect": "W as an interstitial, or on a site beside an interstitial Ru atom", "not_calculated": "The learned potential put this defect's forms, and any routes that it found, over 1 eV above another's."}], "result": {"in the perfect crystal": {"carried_in_r²SCAN_by": "W in place of Ru, with one Ru vacancy", "activation_energy_eV": {"r²SCAN": 5.27, "PBEsol": 5.56, "RPBE": 4.9}}, "along [1-210]": {"carried_in_r²SCAN_by": "W in place of Ru, with one Ru vacancy", "activation_energy_eV": {"r²SCAN": 3.87, "PBEsol": 4.14, "RPBE": 3.62}}, "along [10-1-1]": {"carried_in_r²SCAN_by": "W in place of Ru, with one Ru vacancy", "activation_energy_eV": {"r²SCAN": 4.18, "PBEsol": 4.48, "RPBE": 3.92}}, "segregation_energy_eV_negative_if_bound": {"r²SCAN": -0.2, "PBEsol": -0.25, "RPBE": -0.17}, "easiest_top_over_the_lowest_state_in_the_perfect_crystal_eV": {"r²SCAN": 3.68, "PBEsol": 3.89, "RPBE": 3.45}, "easiest_direction_less_the_perfect_crystal_eV": {"r²SCAN": -1.39, "PBEsol": -1.42, "RPBE": -1.28}, "agreement": "The methods agree on the sign. In r²SCAN, PBEsol and RPBE the activation energy is lower along the boundary. They span 0.14 eV, or 10% of the largest.", "with_the_segregation_energy_counted": {"about": "That difference plus the segregation energy is the change in the activation energy of the flux of W, while it's dilute and in equilibrium with the perfect crystal. A strongly bound one soon fills its sites, and then gains less.", "easiest_direction_less_the_perfect_crystal_eV": {"r²SCAN": -1.59, "PBEsol": -1.66, "RPBE": -1.46}, "agreement": "The methods agree on the sign. In r²SCAN, PBEsol and RPBE that flux has a lower activation energy along the boundary. They span 0.20 eV, or 12% of the largest."}, "log10_rates": {"about": "The common logarithm of (kT/h) exp(−E/kT), per second, with that activation energy as E. The prefactor is assumed, and entropies and correlation are left out, so it may be off by a few powers of ten.", "at_100_C": {"easiest direction": {"r²SCAN": -39.4, "PBEsol": -43.0, "RPBE": -36.0, "spread": 7.0}, "perfect crystal": {"r²SCAN": -58.3, "PBEsol": -62.2, "RPBE": -53.3, "spread": 8.9}}, "at_400_C": {"easiest direction": {"r²SCAN": -15.8, "PBEsol": -17.8, "RPBE": -14.0, "spread": 3.8}, "perfect crystal": {"r²SCAN": -26.3, "PBEsol": -28.5, "RPBE": -23.5, "spread": 5.0}}}}, "structures": {"of": "W in place of Ru, with one Ru vacancy, at the boundary, relaxed in r²SCAN", "cell_A": [[5.4082, 6.3328, 0.0], [-5.4082, 6.3328, 0.0], [0.0, 0.0, 25.3881]], "boundary_at_z_A": 12.69, "symbols": "Ru Ru Ru Ru Ru Ru Ru Ru Ru Ru Ru Ru Ru Ru Ru Ru Ru Ru Ru Ru Ru Ru Ru Ru Ru Ru Ru Ru Ru Ru Ru Ru Ru Ru Ru Ru Ru Ru Ru Ru Ru Ru Ru Ru Ru Ru Ru Ru Ru Ru Ru Ru Ru Ru Ru Ru Ru Ru Ru Ru Ru Ru Ru Ru Ru Ru Ru Ru Ru Ru Ru Ru Ru Ru Ru Ru Ru Ru Ru Ru Ru Ru Ru Ru Ru Ru Ru Ru Ru Ru Ru Ru Ru Ru Ru Ru Ru Ru Ru Ru Ru Ru Ru Ru Ru Ru Ru Ru Ru Ru Ru Ru Ru Ru Ru Ru Ru Ru Ru Ru Ru Ru Ru Ru Ru Ru W", "lowest_form_A": [[-2.7, 10.18, 0.0], [-2.7, 7.59, 0.0], [-1.35, 12.03, 1.31], [-1.35, 9.3, 1.95], [-1.35, 9.3, 23.44], [-1.35, 12.03, 24.08], [0.0, 3.85, 0.0], [0.0, 1.26, 0.0], [1.35, 5.7, 1.31], [1.35, 2.97, 1.95], [1.35, 2.97, 23.44], [1.35, 5.7, 24.08], [0.0, 10.18, 0.0], [0.0, 7.59, 0.0], [1.35, 12.03, 1.31], [1.35, 9.3, 1.95], [1.35, 9.3, 23.44], [1.35, 12.03, 24.08], [2.7, 10.18, 0.0], [2.7, 7.59, 0.0], [4.06, 12.03, 1.31], [4.06, 9.3, 1.95], [4.06, 9.3, 23.44], [4.06, 12.03, 24.08], [-2.7, 7.3, 2.93], [-2.7, 11.05, 3.46], [-1.35, 9.06, 4.55], [-1.35, 6.47, 5.04], [-2.7, 10.78, 6.11], [-2.7, 8.19, 6.65], [-1.34, 12.52, 7.69], [-1.35, 9.93, 8.22], [-2.7, 7.94, 9.3], [-2.7, 11.68, 9.8], [-1.4, 9.67, 10.85], [-1.37, 7.0, 11.4], [-1.37, 7.0, 13.99], [-1.4, 9.68, 14.54], [-2.7, 11.68, 15.59], [-2.7, 7.94, 16.08], [-1.35, 9.93, 17.17], [-1.34, 12.52, 17.69], [-2.7, 8.19, 18.74], [-2.7, 10.78, 19.27], [-1.35, 6.47, 20.35], [-1.35, 9.06, 20.84], [-2.7, 11.05, 21.93], [-2.7, 7.3, 22.45], [0.0, 0.97, 2.93], [0.0, 4.72, 3.46], [1.35, 2.73, 4.55], [1.35, 0.14, 5.04], [0.0, 4.46, 6.1], [0.0, 1.86, 6.64], [1.34, 6.18, 7.69], [1.35, 3.6, 8.22], [0.0, 1.59, 9.27], [0.0, 5.35, 9.83], [1.41, 3.34, 10.85], [1.37, 0.67, 11.4], [-0.03, 2.47, 12.69], [0.03, 5.05, 12.69], [1.37, 0.66, 13.99], [1.41, 3.34, 14.54], [0.0, 5.35, 15.56], [0.0, 1.59, 16.11], [1.35, 3.6, 17.17], [1.34, 6.19, 17.69], [0.0, 1.86, 18.75], [0.0, 4.46, 19.29], [1.35, 0.14, 20.35], [1.35, 2.73, 20.84], [0.0, 4.72, 21.93], [0.0, 0.97, 22.46], [0.0, 7.3, 2.93], [0.0, 11.05, 3.46], [1.35, 9.06, 4.54], [1.35, 6.48, 5.04], [-0.0, 10.79, 6.1], [0.0, 8.2, 6.64], [1.35, 12.52, 7.69], [1.35, 9.92, 8.18], [0.0, 7.92, 9.27], [0.0, 11.68, 9.83], [1.37, 9.7, 10.75], [1.37, 6.97, 11.38], [0.04, 8.81, 12.7], [-0.02, 11.39, 12.69], [1.37, 6.97, 14.01], [1.37, 9.7, 14.64], [0.0, 11.68, 15.56], [0.0, 7.92, 16.11], [1.35, 9.92, 17.21], [1.35, 12.52, 17.7], [0.0, 8.2, 18.75], [-0.0, 10.79, 19.29], [1.35, 6.48, 20.35], [1.35, 9.06, 20.85], [0.0, 11.05, 21.93], [0.0, 7.3, 22.46], [2.7, 7.3, 2.93], [2.7, 11.05, 3.46], [4.06, 9.06, 4.54], [4.06, 6.48, 5.04], [2.7, 10.79, 6.09], [2.7, 8.19, 6.64], [4.06, 12.52, 7.69], [4.06, 9.92, 8.18], [2.71, 7.92, 9.26], [2.71, 11.7, 9.8], [4.04, 9.7, 10.75], [4.04, 6.97, 11.38], [2.71, 8.81, 12.69], [2.71, 11.42, 12.69], [4.04, 6.97, 14.0], [4.04, 9.7, 14.64], [2.71, 11.7, 15.6], [2.71, 7.92, 16.12], [4.06, 9.92, 17.21], [4.06, 12.52, 17.7], [2.71, 8.19, 18.75], [2.7, 10.79, 19.29], [4.06, 6.47, 20.35], [4.06, 9.06, 20.85], [2.7, 11.05, 21.93], [2.7, 7.3, 22.46], [-2.7, 11.29, 12.69]], "top_of_the_easiest_route_A": [[-2.7, 10.18, 0.0], [-2.7, 7.59, 0.0], [-1.35, 12.03, 1.31], [-1.35, 9.3, 1.95], [-1.35, 9.3, 23.44], [-1.35, 12.03, 24.08], [0.0, 3.85, 0.0], [0.0, 1.26, 0.0], [1.35, 5.7, 1.31], [1.35, 2.97, 1.95], [1.35, 2.97, 23.44], [1.35, 5.7, 24.08], [0.0, 10.18, 0.0], [0.0, 7.59, 0.0], [1.35, 12.03, 1.31], [1.35, 9.3, 1.95], [1.35, 9.3, 23.44], [1.35, 12.03, 24.08], [2.7, 10.18, 0.0], [2.7, 7.59, 0.0], [4.06, 12.03, 1.31], [4.06, 9.3, 1.95], [4.06, 9.3, 23.44], [4.06, 12.03, 24.08], [-2.7, 7.31, 2.92], [-2.7, 11.06, 3.45], [-1.35, 9.07, 4.54], [-1.34, 6.48, 5.02], [-2.68, 10.8, 6.09], [-2.69, 8.21, 6.63], [-1.38, 12.51, 7.68], [-1.34, 9.93, 8.18], [-2.68, 7.99, 9.31], [-2.1, 10.88, 10.51], [-1.36, 6.87, 11.42], [-2.75, 11.45, 12.95], [-1.38, 6.97, 14.01], [-1.36, 9.65, 14.57], [-2.72, 11.66, 15.62], [-2.72, 7.92, 16.1], [-1.37, 9.93, 17.21], [-1.36, 12.51, 17.71], [-2.71, 8.19, 18.76], [-2.71, 10.79, 19.3], [-1.36, 6.47, 20.35], [-1.36, 9.06, 20.85], [-2.71, 11.05, 21.94], [-2.71, 7.3, 22.46], [0.0, 0.97, 2.93], [0.0, 4.72, 3.45], [1.36, 2.74, 4.54], [1.36, 0.15, 5.03], [0.0, 4.46, 6.08], [0.02, 1.88, 6.64], [1.36, 6.23, 7.71], [1.38, 3.61, 8.17], [-0.01, 1.59, 9.26], [-0.03, 5.36, 9.74], [1.18, 3.34, 10.74], [1.36, 0.6, 11.39], [-0.08, 2.43, 12.68], [-0.0, 5.02, 12.76], [1.35, 0.64, 13.99], [1.36, 3.32, 14.58], [-0.0, 5.33, 15.6], [-0.0, 1.58, 16.14], [1.34, 3.59, 17.2], [1.34, 6.18, 17.71], [-0.01, 1.86, 18.76], [-0.01, 4.46, 19.3], [1.35, 0.14, 20.35], [1.35, 2.73, 20.85], [-0.0, 4.72, 21.94], [-0.0, 0.97, 22.46], [0.0, 7.3, 2.93], [0.01, 11.06, 3.45], [1.35, 9.06, 4.54], [1.36, 6.47, 5.04], [0.01, 10.8, 6.09], [0.0, 8.21, 6.64], [1.39, 12.54, 7.67], [1.37, 9.92, 8.16], [0.02, 7.93, 9.29], [0.06, 11.71, 9.72], [1.38, 9.73, 10.72], [1.4, 6.84, 11.35], [0.01, 8.78, 12.52], [-0.05, 11.37, 12.68], [1.29, 7.02, 14.01], [1.32, 9.67, 14.59], [-0.01, 11.67, 15.59], [-0.02, 7.92, 16.12], [1.34, 9.92, 17.2], [1.34, 12.51, 17.71], [-0.01, 8.19, 18.76], [-0.01, 10.79, 19.3], [1.35, 6.47, 20.36], [1.35, 9.06, 20.85], [-0.0, 11.05, 21.94], [-0.0, 7.3, 22.46], [2.71, 7.3, 2.94], [2.71, 11.05, 3.45], [4.07, 9.07, 4.54], [4.07, 6.48, 5.04], [2.71, 10.8, 6.07], [2.72, 8.18, 6.63], [4.06, 12.53, 7.66], [4.06, 9.93, 8.15], [2.7, 7.89, 9.23], [2.75, 11.71, 9.76], [3.98, 9.69, 10.74], [4.03, 6.92, 11.36], [2.73, 8.78, 12.68], [2.68, 11.37, 12.75], [4.05, 6.99, 14.05], [4.04, 9.68, 14.65], [2.68, 11.67, 15.59], [2.68, 7.92, 16.14], [4.05, 9.92, 17.22], [4.05, 12.51, 17.7], [2.7, 8.18, 18.76], [2.7, 10.79, 19.3], [4.05, 6.47, 20.35], [4.05, 9.06, 20.85], [2.7, 11.05, 21.94], [2.7, 7.3, 22.46], [-2.6, 8.9, 12.44]]}, "run_times": ["search for forms and paths on the learned potential PET-MAD, 16 runs (95 to 128 atoms): 2 to 2,807 s each on 8 vCPUs (AMD EPYC, Intel Xeon).", "search for forms and paths on the learned potential PET-MAD, 2 runs (127 to 129 atoms): 1,251 to 6,822 s each on 16 vCPUs (AMD EPYC).", "r²SCAN relaxations of forms, paths and saddles in the DFT code, 59 runs (95 to 128 atoms): 200 to 2,480 s each on 8 vCPUs (AMD EPYC, Intel Xeon).", "r²SCAN single point, with a search for lower electronic states, in the DFT code, 7 runs (127 to 128 atoms): 40 to 51 s each on one H100.", "PBEsol stresses of the perfect crystal, for its lattice, in the DFT code (2 atoms): 13 s on 16 vCPUs (AMD EPYC).", "PBEsol single point, with a search for lower electronic states, in the DFT code, 7 runs (127 to 128 atoms): 20 to 24 s each on one H100.", "RPBE stresses of the perfect crystal, for its lattice, in the DFT code (2 atoms): 13 s on 16 vCPUs (AMD EPYC).", "RPBE single point, with a search for lower electronic states, in the DFT code, 7 runs (127 to 128 atoms): 21 to 29 s each on one H100.", "r²SCAN single point, with a search for lower electronic states, in the DFT code, 13 runs (127 to 128 atoms): 682 to 2,675 s each on 16 vCPUs (AMD EPYC, Intel Xeon).", "PBEsol single point, with a search for lower electronic states, in the DFT code (128 atoms): 284 s on 16 vCPUs (AMD EPYC).", "RPBE single point, with a search for lower electronic states, in the DFT code (128 atoms): 331 s on 16 vCPUs (AMD EPYC).", "r²SCAN single point, with a search for lower electronic states, in the DFT code, 10 runs (95 to 96 atoms): 676 to 2,113 s each on 8 vCPUs (AMD EPYC, AMD EPYC 9755, Intel Xeon).", "PBEsol single point, with a search for lower electronic states, in the DFT code, 5 runs (95 to 96 atoms): 238 to 906 s each on 8 vCPUs (AMD EPYC, Intel Xeon).", "RPBE single point, with a search for lower electronic states, in the DFT code, 5 runs (95 to 96 atoms): 251 to 493 s each on 8 vCPUs (AMD EPYC)."]}